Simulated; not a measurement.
{"material": "PtSe2", "space_group": "P-3m1 (164)", "method": "Plane-wave PAW DFT, on a perfect, fully ordered crystal, which may really be disordered, or stable only at another pressure or temperature. The main method, r²SCAN, relaxed it at 0 K within its space group, and searched its primitive cell for a lower electronic or magnetic state.", "no_result": "In r²SCAN it has a gap, of 0.57 eV on its k-mesh, and no Fermi surface was found, so no Hall coefficient was calculated.", "structure_in_r²SCAN": {"conventional_cell": {"lengths_A": [3.7173, 3.7173, 5.8313], "angles_deg": [90.0, 90.0, 120.0]}, "primitive_vectors_A": [[3.7173, 0.0, 0.0], [-1.8586, 3.2193, 0.0], [0.0, 0.0, 5.8313]], "fractional_sites": [["Pt", 0.0, 0.0, 0.0], ["Se", 0.3333, 0.6667, 0.2249], ["Se", 0.6667, 0.3333, 0.7751]]}, "run_times": ["r²SCAN relaxation of the crystal, with a search for lower electronic states, in the DFT code (3 atoms): 55 s on 32 vCPUs (AMD EPYC).", "r²SCAN Fermi sheets at 0 K, with their orbits in a magnetic field, in the DFT code (3 atoms): 8 s on 16 vCPUs (AMD EPYC)."]}